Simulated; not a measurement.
{"material": "I4₁/amd BaCu₂O₂(001) on Pnma PrScO₃(101)", "family": "junctions of semiconductors and insulators", "design": {"substrate": "PrScO3", "film": "BaCu2O2", "fit": 1}, "method": "One abrupt interface between two stoichiometric slabs in vacuum, at 0 K, with the film strained to the substrate. Indices are on the axes of each space group's standard setting. Each crystal was relaxed beforehand in r²SCAN+rVV10 in VASP. The learned potential PET-MAD ranked its faces and endings, and with D3 chose the arrangement, and but for magnetic metals and some other magnets set the film's thinning and inner displacements and each slab's far face, which DFT holds as they are. r²SCAN+rVV10 in our DFT code (PAW, 480 eV, dipole correction) relaxed up to 6 Å on each side of the interface, and the same atoms of each slab alone, for up to three pairs of endings. The values are those of the pair with the highest work of separation less the cost of its two cuts, which is the potential's less what the bare slabs gain in DFT. That pair's bare film is then compared, by its shape, with a table, made once beforehand, of the substrates that this library's calculations relaxed for the same cut of its face. Here the most like of them lies clearly above the lowest in a cell that tiles this one, of those with no more paired anions. So the film is also started from that lowest slab, strained to fit, and relaxed and run in the same way as the search's. It ends 0.17 J/m² lower, so the work of separation, the film's bare levels and the dipole are that film's. The field that carries the film's band edges to the interface in the joined cell is still fitted with the search's own film. Band edges are those of the unstrained bulk crystals in HSE06, plus any spin–orbit shift, lined up by the atoms' potentials in each slab's middle, and followed to the interface along any field there. The spin–orbit shifts of PrScO₃ and BaCu₂O₂ are from r²SCAN in VASP.", "check_against_measurements": {"summary": "The valence offsets were compared with published measurements on 103 pairs, whatever face was measured, and the conduction offsets on 40, many of them derived from measured gaps. They were 0.91 and 0.93 eV off (root mean square). Half of the valence offsets were within 0.38 eV, but 19 missed by over 1 eV, and the worst by 3.9 eV. Sorted afterwards, those with a face that is said to be made neutral by a partly filled plane, or with a warning of a field, did no better than predicting no change, and those with a gap of over 6 eV were about 1.2 eV off. The work and the dipole are unchecked. About a fifth of the library was added after this comparison: most of its magnets, ordered alloys and semimetals, every crystal of over 24 atoms, and those with Pr, Nd or a noble gas.", "properties": {"valence offset": {"bar": "missed, with a mean error in a change of 0.92 eV, against a bar of 0.35 and 1.76 for predicting no change", "least_change_taken_as_resolved": "0.95 eV"}, "conduction offset": {"bar": "missed, with a mean error in a change of 0.70 eV, against a bar of 0.35 and 1.42 for predicting no change", "least_change_taken_as_resolved": "0.95 eV"}}}, "known_limit": "Our DFT code often warns that a k-mesh, which is shifted off Γ, lacks the crystal's symmetry. For 107 bulk crystals with that warning, the HSE06 gaps were within 0.1 eV of VASP's. Its effect on the slabs is untested.", "warnings": ["The 4f electrons of Pr are held in the core, as for a trivalent atom, by pslibrary's PAW files with an added f projector that was set by agreement with VASP.", "In real PrScO₃, 4f levels can lie inside this gap, which may then be narrower by over 1 eV, with a higher valence edge, and neither code has them.", "Nothing tests how far the two crystals would react in time, or whether this interface could be grown. Other faces, endings or oxygen contents can give very different values."], "caution": "Some of these results are doubtful; see the notes after them.", "substrate": {"formula": "PrScO3", "space_group": "Pnma", "lattice_lengths_A": [5.805, 8.038, 5.608], "face": "(101)", "cells_in_the_ending": 1, "outer_planes_before_relaxing": "O₃, Sc₄O at 0.5 Å, O₃ at 0.9 Å, Pr₂O₄ at 2.3 Å (the cut goes through a plane of O₄, and leaves it partly filled, with O₃)", "on_the_relaxed_bare_face": "each element's outermost atom lies at a depth of 0.0 Å for O, 0.2 Å for Sc and 1.9 Å for Pr", "hse06_gap_eV": 6.07, "r2scan_rvv10_gap_without_spin_orbit_coupling_eV": 4.87, "spin_orbit_coupling_included": true, "bare_ionisation_energy_eV": 5.91, "bare_electron_affinity_eV": -0.15}, "film": {"formula": "BaCu2O2", "space_group": "I4_1/amd", "lattice_lengths_A": [5.693, 5.693, 10.027], "face": "(001)", "cells_in_the_ending": 1, "outer_planes_before_relaxing": "Cu, BaO₂ at 1.3 Å, Cu₂ at 2.5 Å (the cut goes through a plane of Cu₂, and leaves it partly filled, with Cu)", "on_the_relaxed_bare_face": "each element's outermost atom lies at a depth of 0.0 Å for Cu, 0.0 Å for O and 0.3 Å for Ba", "note": "The lattice lengths are the unstrained crystal's, and the bare levels the strained film's.", "hse06_gap_eV": 2.58, "r2scan_rvv10_gap_without_spin_orbit_coupling_eV": 1.58, "spin_orbit_coupling_included": true, "bare_ionisation_energy_eV": 4.52, "bare_electron_affinity_eV": 1.94}, "fit": "2 cells of BaCu₂O₂(001) on 1 of PrScO₃(101), with [1-10] along [010], in 64.9 Å² and 180 atoms; the film is strained by +0.3% and −0.2% in the plane and +0.2% along its normal", "values": {"valence_offset_eV": 1.68, "conduction_offset_eV": -1.81, "work_of_separation_J_per_m2": 2.07, "shortest_distance_across_A": 1.91, "interface_dipole_eV": 0.28, "alignment": "straddling (type I), with the lower conduction edge in BaCu₂O₂ and the higher valence edge in BaCu₂O₂"}, "standard_errors": {}, "definitions": {"valence_offset_eV": "The film's valence edge less the substrate's.", "conduction_offset_eV": "The film's conduction edge less the substrate's.", "work_of_separation_J_per_m2": "The energy to part the interface into two relaxed slabs, with the film still strained.", "shortest_distance_across_A": "The shortest distance between an atom of the substrate and one of the film.", "interface_dipole_eV": "How far joining raises the film's levels against the substrate's, from where a common vacuum level puts them."}, "search": ["the learned potential PET-MAD, with D3's dispersion, relaxed 48 placings of 3 pairs of endings, and has a work of separation of 2.27 J/m² for this one, against its own bare slabs", "PrScO₃ ends, before relaxing and in one cell of its face, in O₃, Sc₄O at 0.5 Å, O₃ at 0.9 Å, Pr₂O₄ at 2.3 Å (the cut goes through a plane of O₄, and leaves it partly filled, with O₃)", "BaCu₂O₂ ends, before relaxing and in one cell of its face, in Cu, BaO₂ at 1.3 Å, Cu₂ at 2.5 Å (the cut goes through a plane of Cu₂, and leaves it partly filled, with Cu)", "the potential has no spin, and was given La in place of Pr"], "other_endings": ["with PrScO₃ ending in O, Pr₂O₄ at 1.4 Å, Pr₂ at 1.7 Å, O₄ at 3.1 Å (the cut goes through a plane of O₄, and leaves it partly filled, with O), the search's own cells rank 0.18 J/m² behind in the same DFT, and that pair was taken no further", "with PrScO₃ ending in Pr₂O₂, O₄ at 1.6 Å, Sc₄O at 2.1 Å, O₃ at 2.5 Å (the cut goes through a plane of Pr₄O₄, and leaves it partly filled, with Pr₂O₂), the search's own cells rank 0.85 J/m² behind in the same DFT, and that pair was taken no further"], "bonding": "shortest distance across 1.91 Å (Cu–O, the film's atom first); contacts within 1.17 times their covalent radii and 0.7 Å of both atoms' shortest: Cu–O 3.1 per nm² at 1.91–2.01 Å, O–Sc 6.2 per nm² at 2.04–2.19 Å, Ba–O 6.2 per nm² at 2.52–3.08 Å", "structure": {"cell_A": [[8.038, 0.0, 0.0], [0.0, 8.071, 0.0], [0.0, 0.0, 53.76]], "symbols": "O Pr Pr O O O O Pr Pr O O O O Sc Sc Sc Sc O O O O Pr Pr O O O O Pr Pr O O O O Sc Sc Sc Sc O O O O Pr Pr O O O O Pr Pr O O O O Sc Sc Sc Sc O O O O Pr Pr O O O O Pr Pr O O O O Sc Sc Sc Sc O O O O Pr Pr O O O O Pr Pr O O O O Sc Sc Sc Sc O O O Cu O Ba O Cu Cu O Ba O Cu Cu O Ba O Cu Cu O Ba O Cu Cu O Ba O Cu Cu O Ba O Cu Cu O Ba O Cu Cu O Ba O Cu Cu O Ba O Cu Cu O Ba O Cu Cu O Ba O Cu Cu O Ba O Cu Cu O Ba O Cu Cu O Ba O Cu Cu O Ba O Cu Cu O Ba O Cu", "substrate_atoms": 100, "positions_from_the_learned_potential_A": [[2.01, 2.83, 7.32], [2.01, 4.88, 8.14], [2.01, 0.9, 8.34], [4.58, 3.85, 8.6], [7.47, 3.85, 8.6], [3.65, 6.98, 8.45], [0.37, 6.97, 8.45], [6.03, 1.95, 8.77], [6.03, 5.67, 8.76], [6.03, 7.88, 9.92], [3.65, 1.5, 10.04], [0.38, 1.5, 10.04], [2.01, 4.11, 10.3], [8.03, 7.53, 10.43], [0.01, 3.55, 10.56], [4.01, 3.55, 10.56], [4.03, 7.53, 10.43], [6.03, 2.92, 10.84], [4.5, 5.55, 10.93], [7.57, 5.55, 10.93], [2.01, 7.37, 11.02], [2.01, 1.38, 12.3], [2.01, 5.43, 12.41], [4.42, 7.98, 12.54], [7.64, 7.98, 12.54], [3.59, 3.18, 12.57], [0.43, 3.17, 12.57], [6.03, 5.84, 12.71], [6.03, 1.66, 12.82], [6.03, 3.87, 14.01], [3.58, 5.63, 14.18], [0.44, 5.63, 14.18], [2.01, 0.14, 14.31], [0.0, 3.62, 14.58], [0.0, 7.66, 14.58], [4.02, 7.66, 14.58], [4.02, 3.62, 14.58], [6.03, 7.1, 14.85], [4.46, 1.61, 14.98], [7.6, 1.61, 14.98], [2.01, 3.37, 15.15], [2.01, 5.54, 16.32], [2.01, 1.39, 16.44], [4.46, 4.09, 16.59], [7.6, 4.09, 16.59], [3.58, 7.32, 16.6], [0.44, 7.32, 16.6], [6.03, 1.95, 16.76], [6.03, 5.88, 16.87], [6.03, 8.05, 18.05], [3.58, 1.73, 18.21], [0.44, 1.73, 18.21], [2.01, 4.32, 18.34], [0.0, 7.79, 18.61], [0.0, 3.76, 18.61], [4.02, 3.76, 18.61], [4.02, 7.79, 18.61], [6.03, 3.2, 18.89], [4.46, 5.79, 19.01], [7.6, 5.79, 19.01], [2.01, 7.54, 19.18], [2.01, 1.64, 20.36], [2.01, 5.57, 20.47], [4.46, 0.19, 20.63], [7.6, 0.19, 20.63], [3.58, 3.43, 20.64], [0.44, 3.43, 20.64], [6.03, 6.12, 20.79], [6.03, 1.98, 20.9], [6.03, 4.18, 22.17], [3.6, 5.92, 22.36], [0.41, 5.91, 22.22], [1.99, 0.42, 22.39], [0.02, 3.91, 22.64], [0.02, 7.9, 22.67], [3.99, 7.97, 22.67], [3.99, 3.86, 22.63], [6.03, 7.41, 22.99], [4.51, 1.88, 22.89], [7.67, 1.87, 23.03], [2.0, 3.66, 23.16], [2.11, 5.77, 24.5], [1.93, 1.76, 24.59], [4.34, 4.08, 24.65], [7.66, 4.31, 24.63], [3.47, 7.91, 24.71], [0.5, 7.55, 24.76], [6.06, 2.13, 24.72], [5.95, 5.89, 24.85], [5.95, 0.25, 26.27], [3.34, 1.86, 26.76], [0.15, 1.9, 26.18], [1.91, 4.34, 26.38], [7.86, 7.92, 26.66], [8.01, 3.94, 26.7], [3.91, 3.89, 26.75], [4.09, 7.98, 26.71], [5.95, 3.45, 26.68], [3.99, 6.01, 26.53], [7.34, 5.94, 26.98], [7.61, 7.33, 46.38], [6.31, 6.09, 46.41], [4.26, 8.01, 46.44], [6.37, 2.05, 46.03], [5.4, 3.0, 44.83], [7.31, 1.07, 44.83], [0.36, 0.05, 43.77], [6.32, 6.04, 43.81], [0.3, 4.03, 43.73], [7.31, 3.0, 42.58], [5.33, 1.01, 42.57], [6.32, 2.0, 41.37], [0.29, 8.06, 41.27], [6.32, 6.04, 41.16], [5.32, 7.05, 40.01], [3.31, 1.0, 40.01], [4.31, 8.06, 38.86], [6.32, 2.01, 38.76], [4.31, 4.02, 38.65], [7.33, 7.05, 37.5], [1.3, 1.0, 37.5], [6.32, 6.04, 36.35], [4.31, 8.06, 36.24], [6.32, 2.01, 36.14], [5.32, 3.02, 34.99], [7.33, 1.0, 34.99], [0.29, 8.06, 33.84], [6.32, 6.04, 33.73], [0.29, 4.02, 33.63], [7.33, 3.02, 32.48], [5.31, 0.99, 32.48], [6.33, 2.0, 31.34], [0.28, 0.0, 31.19], [6.43, 6.07, 31.15], [5.34, 6.98, 30.01], [3.34, 0.89, 30.09], [4.26, 7.93, 28.86], [6.14, 1.96, 28.73], [4.29, 4.25, 28.73], [1.92, 1.29, 27.89], [3.59, 3.29, 46.38], [2.29, 2.05, 46.41], [0.24, 3.97, 46.44], [2.35, 6.08, 46.03], [1.38, 7.03, 44.83], [3.29, 5.11, 44.83], [4.38, 4.09, 43.77], [2.3, 2.01, 43.81], [4.32, 8.06, 43.73], [3.29, 7.03, 42.58], [1.31, 5.04, 42.57], [2.3, 6.04, 41.37], [4.31, 4.03, 41.27], [2.3, 2.01, 41.16], [1.3, 3.02, 40.01], [7.33, 5.04, 40.01], [0.29, 4.03, 38.86], [2.3, 6.04, 38.76], [0.29, 8.06, 38.65], [3.31, 3.01, 37.5], [5.32, 5.03, 37.5], [2.3, 2.0, 36.35], [0.29, 4.03, 36.24], [2.3, 6.04, 36.14], [1.3, 7.05, 34.99], [3.31, 5.04, 34.99], [4.31, 4.03, 33.84], [2.3, 2.01, 33.73], [4.31, 8.06, 33.63], [3.31, 7.06, 32.46], [1.29, 5.04, 32.48], [2.29, 6.05, 31.33], [4.3, 4.03, 31.24], [2.37, 2.0, 31.15], [1.31, 2.9, 29.98], [7.35, 4.89, 30.09], [0.2, 3.81, 28.86], [2.15, 5.92, 28.71], [0.57, 0.17, 28.53], [5.8, 5.36, 28.11]], "relaxed_positions_A": [[2.01, 2.83, 7.32], [2.01, 4.88, 8.14], [2.01, 0.9, 8.34], [4.58, 3.85, 8.6], [7.47, 3.85, 8.6], [3.65, 6.98, 8.45], [0.37, 6.97, 8.45], [6.03, 1.95, 8.77], [6.03, 5.67, 8.76], [6.03, 7.88, 9.92], [3.65, 1.5, 10.04], [0.38, 1.5, 10.04], [2.01, 4.11, 10.3], [8.03, 7.53, 10.43], [0.01, 3.55, 10.56], [4.01, 3.55, 10.56], [4.03, 7.53, 10.43], [6.03, 2.92, 10.84], [4.5, 5.55, 10.93], [7.57, 5.55, 10.93], [2.01, 7.37, 11.02], [2.01, 1.38, 12.3], [2.01, 5.43, 12.41], [4.42, 7.98, 12.54], [7.64, 7.98, 12.54], [3.59, 3.18, 12.57], [0.43, 3.17, 12.57], [6.03, 5.84, 12.71], [6.03, 1.66, 12.82], [6.03, 3.87, 14.01], [3.58, 5.63, 14.18], [0.44, 5.63, 14.18], [2.01, 0.14, 14.31], [0.0, 3.62, 14.58], [0.0, 7.66, 14.58], [4.02, 7.66, 14.58], [4.02, 3.62, 14.58], [6.03, 7.1, 14.85], [4.46, 1.61, 14.98], [7.6, 1.61, 14.98], [2.01, 3.37, 15.15], [2.01, 5.54, 16.32], [2.01, 1.39, 16.44], [4.46, 4.09, 16.59], [7.6, 4.09, 16.59], [3.58, 7.32, 16.6], [0.44, 7.32, 16.6], [6.03, 1.95, 16.76], [6.03, 5.88, 16.87], [6.03, 8.05, 18.05], [3.58, 1.73, 18.21], [0.44, 1.73, 18.21], [2.01, 4.32, 18.34], [0.0, 7.79, 18.61], [0.0, 3.76, 18.61], [4.02, 3.76, 18.61], [4.02, 7.79, 18.61], [6.03, 3.2, 18.89], [4.46, 5.79, 19.01], [7.6, 5.79, 19.01], [2.01, 7.54, 19.18], [2.01, 1.64, 20.36], [2.01, 5.57, 20.47], [4.46, 0.19, 20.63], [7.6, 0.19, 20.63], [3.58, 3.43, 20.64], [0.44, 3.43, 20.64], [6.03, 6.12, 20.79], [6.03, 1.98, 20.9], [6.03, 4.17, 22.13], [3.6, 5.91, 22.33], [0.44, 5.91, 22.23], [1.99, 0.43, 22.38], [0.02, 3.91, 22.63], [0.02, 7.9, 22.66], [4.0, 7.97, 22.66], [4.0, 3.85, 22.62], [6.03, 7.39, 22.97], [4.52, 1.88, 22.9], [7.67, 1.87, 23.03], [2.0, 3.65, 23.17], [2.12, 5.76, 24.46], [1.9, 1.72, 24.56], [4.36, 4.11, 24.63], [7.62, 4.32, 24.62], [3.47, 7.87, 24.68], [0.52, 7.55, 24.75], [6.06, 2.18, 24.72], [5.92, 5.93, 24.87], [5.94, 0.25, 26.16], [3.3, 1.86, 26.66], [0.15, 1.91, 26.18], [1.9, 4.37, 26.35], [7.85, 7.93, 26.62], [8.0, 3.96, 26.67], [3.89, 3.9, 26.73], [4.08, 8.0, 26.68], [5.94, 3.46, 26.7], [4.0, 6.02, 26.53], [7.3, 5.96, 26.95], [7.6, 7.33, 46.36], [6.3, 6.09, 46.39], [4.25, 8.01, 46.43], [6.36, 2.05, 46.01], [5.39, 3.0, 44.81], [7.3, 1.08, 44.82], [0.35, 0.06, 43.75], [6.31, 6.05, 43.79], [0.29, 4.03, 43.71], [7.3, 3.0, 42.57], [5.32, 1.01, 42.55], [6.31, 2.01, 41.35], [0.28, 8.07, 41.25], [6.31, 6.05, 41.14], [5.31, 7.06, 39.99], [3.3, 1.01, 39.99], [4.3, 8.07, 38.84], [6.31, 2.01, 38.74], [4.3, 4.03, 38.63], [7.32, 7.05, 37.48], [1.29, 1.0, 37.48], [6.31, 6.05, 36.33], [4.3, 8.07, 36.23], [6.31, 2.01, 36.12], [5.31, 3.02, 34.97], [7.32, 1.01, 34.97], [0.28, 8.07, 33.82], [6.31, 6.05, 33.72], [0.28, 4.03, 33.61], [7.32, 3.03, 32.47], [5.31, 1.0, 32.47], [6.32, 2.01, 31.33], [0.27, -0.0, 31.17], [6.4, 6.08, 31.13], [5.31, 6.99, 29.98], [3.31, 0.92, 30.02], [4.27, 7.98, 28.82], [6.17, 1.96, 28.72], [4.24, 4.25, 28.72], [1.89, 1.3, 27.84], [3.58, 3.3, 46.36], [2.28, 2.05, 46.39], [0.23, 3.98, 46.43], [2.34, 6.09, 46.01], [1.37, 7.04, 44.81], [3.28, 5.11, 44.82], [4.37, 4.09, 43.75], [2.29, 2.01, 43.79], [4.31, 8.07, 43.71], [3.28, 7.04, 42.57], [1.3, 5.05, 42.55], [2.29, 6.05, 41.35], [4.3, 4.03, 41.25], [2.29, 2.01, 41.14], [1.29, 3.02, 39.99], [7.32, 5.04, 39.99], [0.28, 4.03, 38.84], [2.29, 6.05, 38.74], [0.28, 8.06, 38.63], [3.3, 3.02, 37.48], [5.31, 5.04, 37.48], [2.29, 2.01, 36.33], [0.28, 4.03, 36.23], [2.29, 6.05, 36.12], [1.29, 7.06, 34.97], [3.3, 5.04, 34.97], [4.3, 4.03, 33.82], [2.29, 2.01, 33.72], [4.3, 8.06, 33.61], [3.3, 7.07, 32.45], [1.28, 5.04, 32.46], [2.28, 6.06, 31.32], [4.28, 4.04, 31.21], [2.34, 1.99, 31.13], [1.3, 2.9, 29.95], [7.33, 4.91, 30.06], [0.21, 3.85, 28.84], [2.12, 5.93, 28.68], [0.54, 0.17, 28.5], [5.78, 5.38, 28.13]], "largest_force_eV_per_A": 0.045}, "notes_on_the_results": {"warnings": ["PrScO₃'s bare levels, and so the dipole, are those of its partly filled plane, and may be far from a real surface's. So may the line-up, where the crystals hardly bond.", "BaCu₂O₂'s bare levels, and so the dipole, are those of its partly filled plane, and may be far from a real surface's. So may the line-up, where the crystals hardly bond.", "Alone, the slab of BaCu₂O₂ has rearranged, moving an atom of Ba by 3.4 Å. Its bare levels are that slab's, and the work is measured against it.", "The joined cell is the search's own, and wasn't started again from the lower bare film, so it may not be the lowest. A lower one would have a higher work, and could have another line-up and dipole.", "The comparison with measurements had each search's own bare slabs and joined cell, so it doesn't test a work that is found this way."]}, "run_times": ["structure search with the learned potential PET-MAD and D3 (180 atoms): 577 s on 16 vCPUs (AMD EPYC).", "r²SCAN+rVV10 potentials and edges of a bulk crystal in our DFT code, 2 runs (10 to 20 atoms): 6 s each on 16 vCPUs (AMD EPYC).", "HSE06 band edges of a bulk crystal in our DFT code (20 atoms): 122 s on 60 vCPUs (AMD EPYC).", "HSE06 band edges of a bulk crystal in our DFT code (10 atoms): 7 s on 16 vCPUs (AMD EPYC).", "r²SCAN+rVV10 relaxation of a slab in our DFT code, 7 runs (80 to 180 atoms): 103 to 1,420 s each on 16 vCPUs (AMD EPYC, Intel Xeon).", "r²SCAN+rVV10 single point of a slab in our DFT code, 7 runs (80 to 180 atoms): 82 to 666 s each on 16 vCPUs (AMD EPYC).", "r²SCAN+rVV10 relaxation of the film that starts from the table's slab in our DFT code (80 atoms): 96 s on 16 vCPUs (Intel Xeon).", "r²SCAN+rVV10 single point of the film that starts from the table's slab in our DFT code (80 atoms): 120 s on 16 vCPUs (Intel Xeon).", "HSE06 band edges of PrScO₃, at listed points and over the zone, in our DFT code (20 atoms): 17 s on 16 vCPUs (AMD EPYC).", "HSE06 band edges of BaCu₂O₂, at listed points and over the zone, in our DFT code (10 atoms): 18 s on 16 vCPUs (AMD EPYC)."]}